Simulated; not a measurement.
{"formula": "Pa8ZrS17", "space_group": "C2/m", "property": "Bader charges", "method": {"name": "r²SCAN, with Bader's analysis of the density", "program": "our DFT code", "known_error": "In our tests on over 100 crystals, our DFT code's and VASP's mean charges of an element differed by 0.01 e in the median, and by about 0.3 e at most, in perchlorates, where our DFT code's match a calculation with all the electrons."}, "notes": ["Sites are numbered by element in the order of the structure's list, and are given only where an element's atoms differ by 0.05 e or more.", "A Bader charge is not an oxidation state: in a salt it's usually smaller, and in an alloy it also counts how the atoms share the space.", "Our own script averages the atoms' charges, and gives any maximum of the density on a bond between two like atoms of a non-metal or metalloid to those atoms.", "Electrons between the atoms, as in an electride, count as an atom's unless the density has a maximum there.", "The values leave out spin–orbit coupling.", "The remaining notes are on the crystal's structure and ground state.", "Few compounds of Pa have been made, so a missing competing phase is likelier than usual.", "A partly filled 5f shell has several states in r²SCAN, and a calculation can end in one that is up to 0.1 eV per atom above the lowest, with another gap and another ranking of the magnetic orders.", "r²SCAN puts the filled 5f levels of protactinium too high and the empty ones too low, which can close a gap, and then makes its magnetic order unreliable.", "r²SCAN can give a metal moments that are too large, or that the real one lacks, and can choose the wrong order."], "caution": "The crystal's structure or ground state is in some doubt; see the notes after the results.", "values": {"mean_charges_e": {"Pa": 2.21, "Zr": 2.08, "S": -1.16}, "charges_of_unlike_sites_e": {"Pa1": 2.23, "Pa2": 2.25, "Pa3": 2.18}, "mean_basin_volumes_Å3": {"Pa": 19.5, "Zr": 12.4, "S": 25.1}}, "structure": {"cell": {"a": 13.438, "b": 8.558, "c": 10.564, "beta": 101.4}, "sites": [["Pa", "4i", 0.2046, 0, 0.4619], ["Pa", "4i", 0.3198, 0, 0.9837], ["Pa", "8j", 0.0595, 0.2437, 0.6988], ["Zr", "2a", 0, 0, 0], ["S", "2c", 0, 0, 0.5], ["S", "4i", 0.0628, 0, 0.236], ["S", "4i", 0.2118, 0, 0.724], ["S", "4i", 0.3036, 0, 0.2481], ["S", "4i", 0.4806, 0, 0.8334], ["S", "8j", 0.1273, 0.3042, 0.4654], ["S", "8j", 0.1356, 0.1934, 0.967]], "relaxed_in": "r²SCAN", "starting_structure": "a guess, made by putting other elements into another crystal's structure, and relaxing or resizing it with learned potentials"}, "ground_state": {"method": "r²SCAN", "program": "our DFT code", "energy_above_hull_meV_per_atom": 0, "magnetic_order": "ferromagnetic"}, "notes_on_the_results": {"notes": ["The remaining notes are on the crystal's structure and ground state.", "The ground state's moments on protactinium are the spins alone, without the orbital moments that spin–orbit coupling brings. The real moments on protactinium, and their order, may be quite different, or they may vanish."]}, "run_times": {"this_property": ["Our DFT code, r²SCAN single point with Bader charges (26 atoms, 192 k-points, spin-polarised): 11 min on 16 vCPUs (Intel Xeon)."]}}